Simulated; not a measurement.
{"reaction": "Pt(CH3)2(cod) + HCl → Pt(CH3)(cod)Cl + CH4", "what": "Protolysis in the gas: the Cl of HCl takes the place of CH3 on Pt, and that leaves with its H.", "abbreviations": {"cod": "1,5-cyclooctadiene, C8H12"}, "about": "One reaction of two uncharged molecules in the gas. The first is a precursor for atomic layer or chemical vapour deposition, a fragment of one or the product of its earlier exchanges, and the other a co-reactant, etchant, by-product or radical that it may meet. Such reactions run where doses overlap, and are only analogues of those on a surface. The reaction was listed by rule, so the same pair may react faster in another way, and its molecules may never have been made. Each is taken as a monomer, though some, such as BH3 and many of Al's, dimerise. Formulas show which atoms are joined, and no multiple bonds.", "method": {"program": "PySCF 2.15.1, in Gaussian basis sets with density fitting. Elements beyond Kr have scalar-relativistic core potentials, and lighter ones no relativity.", "search": "The learned potential OrbMol-v2 searched each molecule's shapes, conformers and spins. It sought the path from random guesses with the bonds half made, and by drawing the free molecules together, and followed each saddle down on both sides. Isomers of one complex are taken to interconvert freely.", "structures": "The lowest few forms of each molecule and the lowest path's saddles were relaxed in ωB97X-D3(BJ), in def2-TZVP with def2-SVP on C and H. So were that path's intermediates, and the reactants' complex and the deepest one where the potential binds them by over 34 kJ/mol, in one whole spin. That functional also gave the harmonic vibrations (by finite differences), the dipoles, the Mayer bond orders and the Hirshfeld charges, whose free atoms are spherical, spin-restricted Hartree–Fock ones.", "energies": "Single points on those structures in def2-TZVPD, with no counterpoise correction. ωB97M-V is the main method, and each molecule has the spin that is lowest in it. Open shells are unrestricted, and so is a singlet saddle, pair's complex or molecule with a partly filled d shell, where ωB97X-D3(BJ) finds that lower. Those states were tested for stability only in that functional, from which the others start. The d⁰ molecules of Cr, Ru and Os were tested too, unless a doubt says otherwise, but are taken as open shells only where all four functionals prefer that by 8 kJ/mol or more, since exact exchange favours it. Other singlet molecules are restricted and untested. r²SCAN has no exact exchange, and usually puts barriers too low. Spin–orbit coupling is left out, but for the levels of free O, OH and halogen atoms, which are from separate first-order PBE0 runs in our DFT code.", "thermal_terms": "Ideal gases at 1 bar, of rigid rotors with unscaled harmonic vibrations, each in one conformer. The entropy of modes under about 100 cm⁻¹ is damped by Grimme's formula. All the methods share these terms.", "rates": "Transition-state theory from the free reactants over each saddle, with Eckart's tunnelling. That is in series with their meeting, as hard spheres 5 Å across, and with the products' parting, by detailed balance with such a meeting (or for a single product, with its falling apart at kT/h). They're forward rates, in the limit of high pressure, with any complex in a steady state. An error of 10 kJ/mol changes one eightfold at 300 °C. The shared entropies' error can be tenfold too, and isn't in the spread."}, "known_errors": ["Against measurements on small molecules, ωB97M-V missed three of our five marks. Its reaction enthalpies are off by 7 kJ/mol on average (8%) in 27 cases with no transition metal, which passed, and by 20 (24%) in 14 with one, which missed. Its 16 rates of abstraction are off threefold on average, which passed. Its 12 other rates are off twentyfold, and their changes between like cases by 106%, which missed. The worst are its only two of transition metals: Ti(NMe2)4 with NH3 is ten million times too slow, for no known reason, and Fe(CO)4 with H2, which changes spin, 20,000 times too fast. Its 20 activation energies are off by 7 kJ/mol (42%), which missed. In that order CCSD(T), which lacks that Ti case, is off by 6%, 16%, elevenfold, eightfold and 21%. Four more cases have no calculated rate. Nearly all the rates are of silanes and germanes, and none is of Mo, W, Ru, Rh or Ir, nor of an exchange between centres, a silylation, an addition to an oxo or a transfer of O.", "In 47 random cases with a rate, most of them small, a separate search from other random starts gave one over ten times higher in 1 (2%), by 300,000 times, and over ten times lower in 2.", "DFT refines only the potential's lowest saddle for a stage, unless that fails. "], "molecules": {"Pt(CH3)2(cod)": {"spin": "singlet", "reacting_bonds": ["Pt–C 2.06 Å, order 0.93"], "charges_e": ["Pt +0.36"], "dipole_D": 3.82, "symmetry_number": 2}, "HCl": {"spin": "singlet", "reacting_bonds": ["H–Cl 1.28 Å, order 0.99"], "dipole_D": 1.26, "symmetry_number": 1}, "Pt(CH3)(cod)Cl": {"spin": "singlet", "reacting_bonds": ["Pt–Cl 2.31 Å, order 0.78"], "charges_e": ["Pt +0.39"], "dipole_D": 6.58, "symmetry_number": 1}, "CH4": {"spin": "singlet", "reacting_bonds": ["H–C 1.10 Å, order 1.00"], "dipole_D": 0.0, "symmetry_number": 12}}, "reaction_enthalpy_at_298_K_kJ_mol": {"ωB97M-V": -121.7, "PW6B95-D3(BJ)": -128.4, "PBE0-D3(BJ)": -123.7, "r²SCAN-D4": -126.7, "range": "6.7 kJ/mol, 5% of their mean size", "signs": "agree"}, "of_which_zero_point_kJ_mol": 9.0, "reaction_entropy_at_298_K_J_mol_K": -0.5, "ωB97M-V_reaction_free_energy_at_1_bar_kJ_mol": {"100 °C": -121.3, "200 °C": -120.9, "300 °C": -120.1, "400 °C": -119.2}, "paths": [{"whole_spin": "singlet", "tries": 224, "path": "The lowest found. A lower one may exist.", "stages": [{"imaginary_mode_cm-1": "1079i", "enthalpy_over_the_free_reactants_at_298_K_kJ_mol": {"ωB97M-V": 46.3, "PW6B95-D3(BJ)": 43.2, "PBE0-D3(BJ)": 34.0, "r²SCAN-D4": 29.7, "range": "16.6 kJ/mol, 43% of their mean size", "signs": "agree"}, "of_which_zero_point_kJ_mol": 1.9, "entropy_at_298_K_J_mol_K": -146.1, "parting": ["Pt–C 2.22 Å, order 0.55", "H–Cl 1.66 Å, order 0.43"], "forming": ["Pt–Cl 3.10 Å, order 0.21", "H–C 1.37 Å, order 0.43"], "charge_on_the_first_reactants_atoms_e": 0.36, "structure_Å": "Pt 0.00 0.00 0.00; C 1.46 0.46 -1.61; H 2.43 -0.05 -1.64; H 1.57 1.37 -1.00; H 1.17 0.80 -2.61; C -1.38 1.03 -1.11; H -1.50 0.50 -2.07; H -2.37 1.09 -0.62; H -1.03 2.05 -1.30; C -1.46 -0.76 1.35; H -2.39 -0.79 0.78; C -1.03 0.51 1.78; H -1.68 1.36 1.54; C -0.04 0.79 2.89; H -0.56 0.77 3.86; H 0.32 1.82 2.75; C 1.16 -0.17 2.91; H 0.93 -1.07 3.49; H 2.00 0.32 3.43; C 1.63 -0.57 1.52; H 2.52 -0.05 1.13; C 1.24 -1.71 0.86; H 1.82 -2.03 -0.01; C 0.20 -2.71 1.32; H 0.67 -3.44 2.00; H -0.12 -3.26 0.43; C -1.04 -2.08 1.99; H -0.88 -1.92 3.07; H -1.88 -2.78 1.91; Cl 0.06 -2.12 -2.26; H 0.70 -0.67 -1.74"}], "lowest_complexes_found": [{"what": "the reactants' complex", "enthalpy_over_the_free_reactants_at_298_K_kJ_mol": {"ωB97M-V": -27.2, "PW6B95-D3(BJ)": -26.6, "PBE0-D3(BJ)": -31.9, "r²SCAN-D4": -33.4, "range": "6.8 kJ/mol, 23% of their mean size", "signs": "agree"}, "entropy_at_298_K_J_mol_K": -125.6, "parting": ["Pt–C 2.06 Å, order 0.97", "H–Cl 1.31 Å, order 0.82"], "forming": ["Pt–Cl 3.55 Å, order 0.11", "H–C 2.62 Å, order 0.00"], "charge_on_the_first_reactants_atoms_e": 0.07}]}], "rates": {"°C": [100, 200, 300, 400], "log10_rate_constant_cm3_per_molecule_and_s": {"ωB97M-V": [-20.2, -18.9, -17.9, -17.3], "PW6B95-D3(BJ)": [-19.8, -18.5, -17.7, -17.0], "PBE0-D3(BJ)": [-18.5, -17.5, -16.8, -16.3], "r²SCAN-D4": [-17.9, -17.0, -16.4, -16.0], "range": [2.3, 1.9, 1.5, 1.3]}, "ωB97M-V_log10_chance_per_collision": [-10.8, -9.5, -8.6, -8.0], "ωB97M-V_limited_at_300_°C_by": "a saddle", "ωB97M-V_tunnelling_factor_at_the_highest_saddle": [2.2, 1.6, 1.4, 1.3]}, "run_times": ["search over shapes, conformers and spins, with the learned potential OrbMol-v2, 2 runs (26 to 29 atoms): 125 to 180 s each on 16 vCPUs (AMD EPYC).", "ωB97X-D3(BJ) relaxations and vibrations, and single points in four functionals, in PySCF, 2 runs (26 to 29 atoms): 2,224 to 2,460 s each on 8 vCPUs (AMD EPYC).", "search over shapes, conformers and spins, with the learned potential OrbMol-v2, 2 runs (2 to 5 atoms): 9 to 10 s each on 4 vCPUs (AMD EPYC, Intel Xeon).", "ωB97X-D3(BJ) relaxations and vibrations, and single points in four functionals, in PySCF, 2 runs (2 to 5 atoms): 8 to 15 s each on 4 vCPUs (AMD EPYC).", "search for a reaction's path, with the learned potential OrbMol-v2, 2 runs (31 atoms): 1,334 to 1,982 s each on 16 vCPUs (AMD EPYC, Intel Xeon).", "ωB97X-D3(BJ) saddle search and vibrations, and single points in four functionals, in PySCF (31 atoms): 3,967 s on 16 vCPUs (AMD EPYC).", "ωB97X-D3(BJ) relaxation of a complex, its vibrations, and single points in four functionals, in PySCF (31 atoms): 3,565 s on 16 vCPUs (AMD EPYC)."]}